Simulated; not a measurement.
{"series": "Reactions of Ta(CH3)3Cl2 in the gas: insertion at Ta–CH3", "what_changes": "the other molecule", "about": "These values are gathered from the members' own records, and the series may have further members that aren't given here. A pair of members is compared in the methods that have both. The methods disagree on it if two put it in opposite orders, each by more than any stated margin, and it's otherwise too close to tell if one is within that margin. Signs are counted likewise. A percentage is null where the mean size is within the margin. Agreement between methods doesn't show that they're right.", "quantities": [{"quantity": "the reaction's enthalpy at 298 K, in kJ/mol", "methods_and_checks": ["Single points in def2-TZVPD in PySCF, on ωB97X-D3(BJ) structures (or in a few cases ωB97X-V's) that the learned potential OrbMol-v2 proposed, with harmonic thermal terms. Each is one reaction of free molecules in the gas, which was listed by rule, and the pair may react faster in another way. Against measurements on small molecules, ωB97M-V missed three of our five marks. Its reaction enthalpies are off by 7 kJ/mol on average (8%) in 27 cases with no transition metal, which passed, and by 20 (24%) in 14 with one, which missed. Its 16 rates of abstraction are off threefold on average, which passed. Its 12 other rates are off twentyfold, and their changes between like cases by 106%, which missed. The worst are its only two of transition metals: Ti(NMe2)4 with NH3 is ten million times too slow, for no known reason, and Fe(CO)4 with H2, which changes spin, 20,000 times too fast. Its 20 activation energies are off by 7 kJ/mol (42%), which missed. In that order CCSD(T), which lacks that Ti case, is off by 6%, 16%, elevenfold, eightfold and 21%. Four more cases have no calculated rate. Nearly all the rates are of silanes and germanes, and none is of Mo, W, Ru, Rh or Ir, nor of an exchange between centres, a silylation, an addition to an oxo or a transfer of O."], "members": [{"member": "Ta(CH3)3Cl2 + GeH2 → Ta(GeH2CH3)(CH3)2Cl2", "note": "Its own record has doubts.", "ωB97M-V": -160.0, "PW6B95-D3(BJ)": -167.3, "PBE0-D3(BJ)": -181.9, "r²SCAN-D4": -182.8}, {"member": "Ta(CH3)3Cl2 + SiCl2 → Ta(SiCl2CH3)(CH3)2Cl2", "ωB97M-V": -157.9, "PW6B95-D3(BJ)": -170.0, "PBE0-D3(BJ)": -180.7, "r²SCAN-D4": -176.9}, {"member": "Ta(CH3)3Cl2 + SiF2 → Ta(SiF2CH3)(CH3)2Cl2", "ωB97M-V": -131.7, "PW6B95-D3(BJ)": -146.1, "PBE0-D3(BJ)": -160.0, "r²SCAN-D4": -162.8}, {"member": "Ta(CH3)3Cl2 + SiH2 → Ta(SiH2CH3)(CH3)2Cl2", "note": "Its own record has doubts.", "ωB97M-V": -221.8, "PW6B95-D3(BJ)": -236.8, "PBE0-D3(BJ)": -248.6, "r²SCAN-D4": -249.3}, {"member": "Ta(CH3)3Cl2 + SiHCl → Ta(SiHClCH3)(CH3)2Cl2", "note": "Its own record has doubts.", "ωB97M-V": -199.2, "PW6B95-D3(BJ)": -212.3, "PBE0-D3(BJ)": -221.5, "r²SCAN-D4": -220.0}], "agreement": {"margin": 4.0, "all methods": {"on_each_member's_sign": {"agree": 5, "disagree": 0}, "on_each_pair's_order": {"agree": 9, "disagree": 0, "too_close_to_tell": 1}}, "PW6B95-D3(BJ) against ωB97M-V": {"on_each_member's_sign": {"agree": 5, "disagree": 0}, "on_each_pair's_order": {"agree": 9, "disagree": 0, "too_close_to_tell": 1}, "mean_difference": -12.4, "mean_absolute_difference_as_percent_of_the_mean_size": 7.1, "mean_absolute_difference_in_changes_between_members_as_percent_of_their_mean_size": 8.0}, "PBE0-D3(BJ) against ωB97M-V": {"on_each_member's_sign": {"agree": 5, "disagree": 0}, "on_each_pair's_order": {"agree": 9, "disagree": 0, "too_close_to_tell": 1}, "mean_difference": -24.4, "mean_absolute_difference_as_percent_of_the_mean_size": 14.0, "mean_absolute_difference_in_changes_between_members_as_percent_of_their_mean_size": 7.8}, "r²SCAN-D4 against ωB97M-V": {"on_each_member's_sign": {"agree": 5, "disagree": 0}, "on_each_pair's_order": {"agree": 9, "disagree": 0, "too_close_to_tell": 1}, "mean_difference": -24.2, "mean_absolute_difference_as_percent_of_the_mean_size": 13.9, "mean_absolute_difference_in_changes_between_members_as_percent_of_their_mean_size": 14.0}}}, {"quantity": "the enthalpy of the fastest path's highest saddle over the free reactants at 298 K, in kJ/mol", "methods_and_checks": ["Single points in def2-TZVPD in PySCF, on ωB97X-D3(BJ) structures (or in a few cases ωB97X-V's) that the learned potential OrbMol-v2 proposed, with harmonic thermal terms. Each is one reaction of free molecules in the gas, which was listed by rule, and the pair may react faster in another way. Against measurements on small molecules, ωB97M-V missed three of our five marks. Its reaction enthalpies are off by 7 kJ/mol on average (8%) in 27 cases with no transition metal, which passed, and by 20 (24%) in 14 with one, which missed. Its 16 rates of abstraction are off threefold on average, which passed. Its 12 other rates are off twentyfold, and their changes between like cases by 106%, which missed. The worst are its only two of transition metals: Ti(NMe2)4 with NH3 is ten million times too slow, for no known reason, and Fe(CO)4 with H2, which changes spin, 20,000 times too fast. Its 20 activation energies are off by 7 kJ/mol (42%), which missed. In that order CCSD(T), which lacks that Ti case, is off by 6%, 16%, elevenfold, eightfold and 21%. Four more cases have no calculated rate. Nearly all the rates are of silanes and germanes, and none is of Mo, W, Ru, Rh or Ir, nor of an exchange between centres, a silylation, an addition to an oxo or a transfer of O."], "members": [{"note": "Its own record has doubts.", "ωB97M-V": -14.2, "PW6B95-D3(BJ)": -20.8, "PBE0-D3(BJ)": -18.8, "r²SCAN-D4": -16.5}, {"note": "Its own record has doubts.", "ωB97M-V": 10.9, "PW6B95-D3(BJ)": 7.1, "PBE0-D3(BJ)": 5.3, "r²SCAN-D4": 8.2}]}]}